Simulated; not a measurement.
{"formula": "RbTaWO6", "space_group": "Ima2", "property": "Bader charges", "method": {"name": "r²SCAN, with Bader's analysis of the density", "program": "our DFT code", "known_error": "In our tests on over 100 crystals, our DFT code's and VASP's mean charges of an element differed by 0.01 e in the median, and by about 0.3 e at most, in perchlorates, where our DFT code's match a calculation with all the electrons."}, "notes": ["Sites are numbered by element in the order of the structure's list, and are given only where an element's atoms differ by 0.05 e or more.", "A Bader charge is not an oxidation state: in a salt it's usually smaller, and in an alloy it also counts how the atoms share the space.", "Our own script averages the atoms' charges, and gives any maximum of the density on a bond between two like atoms of a non-metal or metalloid to those atoms.", "The values leave out spin–orbit coupling.", "The remaining notes are on the crystal's structure and ground state.", "In a wide-gap oxide of Ti, V, Nb, Ta, Mo or W, the gap in r²SCAN is typically 0 to 15% below the measured edge of absorption, by our tests."], "structure": {"cell": {"a": 7.336, "b": 10.176, "c": 7.536}, "sites": [["Rb", "4b", 0.25, 0.1384, 0], ["Ta", "4a", 0, 0, 0.4301], ["W", "4b", 0.25, 0.7414, 0.21], ["O", "4b", 0.25, 0.0674, 0.4184], ["O", "4b", 0.25, 0.6793, 0.4293], ["O", "8c", 0.0691, 0.6285, 0.1109], ["O", "8c", 0.0692, 0.6294, 0.7408]], "relaxed_in": "r²SCAN", "starting_structure": "a guess, made by putting other elements into another crystal's structure, and relaxing or resizing it with learned potentials"}, "values": {"mean_charges_e": {"Rb": 0.92, "Ta": 3.07, "W": 3.16, "O": -1.19}, "charges_of_unlike_sites_e": {"O1": -1.26, "O2": -1.08, "O3": -1.2, "O4": -1.2}, "mean_basin_volumes_Å3": {"Rb": 29.3, "Ta": 8.9, "W": 8.9, "O": 15.3}}, "ground_state": {"method": "r²SCAN", "program": "our DFT code", "energy_above_hull_meV_per_atom": 0, "magnetic_order": "none"}, "run_times": {"this_property": ["Our DFT code, r²SCAN single point with Bader charges (18 atoms, 5×5×5 k-mesh): 40 s on 4 vCPUs (Intel Xeon)."]}}